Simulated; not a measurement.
{"formula": "La6CoGe2S14", "space_group": "P3", "property": "spontaneous polarisation and its reversal", "method": {"name": "r²SCAN, by the Berry phase along a path from a relaxed non-polar structure, at 0 K", "program": "The DFT code, with our own scripts for that structure, the path, the branch and the barrier", "known_error": "The error of these figures isn't known, since our tests against measurement counted no such run."}, "notes": ["Of six far references that were found, DFT was given only the two that a learned potential, PET-OMat, chose after relaxing each itself. No value here is the potential's.", "References were sought only in the crystal's primitive cell. An antipolar order that needs a larger cell wasn't tried, and could lie far lower, even below the crystal.", "The search can miss a real ferroelectric, as in our tests it did NaNO₂, which reverses by turning its groups.", "The remaining notes are on the crystal's structure and ground state.", "r²SCAN can choose the wrong magnetic order, or give one to a crystal that really has none."], "caution": "Some of these results are doubtful; see the notes after them.", "structure": {"cell": {"a": 10.347, "c": 5.85}, "sites": [["La", "3d", 0.1266, 0.3549, 0], ["La", "3d", 0.3555, 0.2302, 0.4986], ["Co", "1a", 0, 0, 0.7328], ["Ge", "1b", "1/3", "2/3", 0.5854], ["Ge", "1c", "2/3", "1/3", 0.0792], ["S", "1b", "1/3", "2/3", 0.2129], ["S", "1c", "2/3", "1/3", 0.7071], ["S", "3d", 0.0836, 0.2401, 0.4997], ["S", "3d", 0.1073, 0.5849, 0.7324], ["S", "3d", 0.2396, 0.1533, 0.9664], ["S", "3d", 0.5206, 0.1076, 0.2272]], "relaxed_in": "r²SCAN", "starting_structure": "a guess, made by putting other elements into another crystal's structure, and relaxing or resizing it with learned potentials"}, "values": {"spontaneous_polarisation_μC_per_cm2": null, "switching_barrier_upper_bound_meV_per_atom": null, "polar_well_depth_upper_bound_meV_per_atom": null, "ideal_switching_field_upper_bound_MV_per_cm": null}, "ground_state": {"method": "r²SCAN", "program": "dft", "energy_above_hull_meV_per_atom": 0, "magnetic_order": "ferromagnetic", "kind_of_order_is_decided_in_this_method": false}, "notes_on_the_results": {"notes": ["This run failed a check, so its figures are only in these notes, as calculated, and aren't given as values. The route that was found is so long and so high that it says little of the crystal's own polarisation.", "The polarisation came out as 48.8 μC/cm², along −c. The polarisation is the change from the reference, a non-polar structure halfway to the reversed crystal, on the one branch that the Berry phase follows over 11 points of a path from there to the crystal, which are interpolated and not relaxed. It is the charge that this route carries, and one that moves other atoms, or turns whole molecules, can give another size or the opposite sign.", "Relaxed with its symmetry held, the reference has space group P-3m1, and came out 186 meV per atom above the crystal.", "With its own axes and origin, it has a = 10.55 Å and c = 5.693 Å, with La at 6i (0.179, 0.821, 0.3009), Co at 1a (0, 0, 0), Ge at 2d (1/3, 2/3, 0.7903), S at 2d (1/3, 2/3, 0.1795), S at 6i (0.1171, 0.8829, 0.7738) and S at 6i (0.4465, 0.5535, 0.6656).", "From the reference to the crystal, the crystal's sites move along the polarisation by La1 +1.01, La2 +0.42, Co +0.81, Ge1 +0.45, Ge2 +0.01, S1 −0.95, S2 −0.09, S3 +0.85, S4 −1.14, S5 +0.77 and S6 −0.13 Å, measured from the mean of the S atoms.", "Barrier to reversal: at most 206 meV per atom, at 61% of the way from the crystal to the reference. The points between the two are interpolated and not relaxed, so the hump may be far smaller or absent on a better path, and another route could be easier. Without the hump, the barrier would be the reference's own height.", "Ideal switching field: at most 81.7 MV/cm, from the path's steepest slope of the energy against the polarisation, with the whole crystal turning over at once. Real crystals switch at far lower fields, by moving the walls between domains, if they don't break down first.", "The path has a gap at every point that was calculated, and the reference's is 1.01 eV.", "Another reference, in space group P-3, lies 125 meV per atom above the crystal, so the polar well is at most that deep. Its unrelaxed path's barrier is 217 meV per atom. It gives the same polarisation.", "The search found only far references, which take a large shear, or a shift of over 1.2 Å for some atom or 0.56 Å as a root mean square. A real crystal may well not switch by so long a route.", "The remaining notes are on the crystal's structure and ground state.", "The magnetic order is undecided, since the lowest states are too close to rank with confidence.", "Without a U, the gap in r²SCAN of a compound with moments on an open d shell can be several times too narrow."]}, "run_times": {"this_property": ["The learned potential PET-OMat, screening of polarisation-switching paths (23 atoms, 6 paths): 19 s on 4 vCPUs (AMD EPYC).", "r²SCAN relaxation, 2 runs (23 atoms, spin-polarised, 11 steps): 37 s (24 k-points) and 81 s (36 k-points) on 16 vCPUs (Intel Xeon).", "r²SCAN single point, 2 runs (23 atoms, spin-polarised): 14 s (81 k-points) and 21 s (84 k-points) on 16 vCPUs (Intel Xeon).", "r²SCAN single point with band energies, 4 runs (23 atoms, spin-polarised): from 27 s (84 k-points, bands at 14 k-points) to 54 s (81 k-points, bands at 35 k-points) on 16 vCPUs (Intel Xeon), summing to 2.4 min.", "r²SCAN single point with Berry-phase polarisation, 21 runs (23 atoms, 45 k-points, spin-polarised): 15 to 32 s each on 16 vCPUs (Intel Xeon), summing to 8.4 min.", "Together these used 3.6 vCPU-hours."]}}